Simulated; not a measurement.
{"formula": "LaRh6Sn3Si", "space_group": "P-6m2", "property": "orbital make-up of the electronic states", "method": {"name": "r²SCAN, with Löwdin's projections of the states", "program": "our DFT code", "known_error": "In our tests on 61 crystals, our DFT code and VASP agreed within 0.05 eV on a centre and 1 point on a share nine times in ten, but another choice of orbitals often changes a share by 10 to 60% of itself, and typically moves a centre by 0.1 eV, or by 0.3 for an early metal's d and 0.7 for a metal's p."}, "notes": ["Our DFT code projects the states on free atoms' orbitals, made orthogonal by Löwdin's method, and our own script averages over energy, so counts and shares are approximate.", "A shell's centre is the mean energy of the middle 80% of its filled states, over all its element's atoms, and its marks are the means around their 10% and 90% points. Its count includes its share of the bonds, so a formally empty shell has one too.", "Energies are from the Fermi level, and states are counted down to −12 eV, or −17 for La 5d, Sn 5s, Sn 5p and Si 3p. A shell may have gaps between its marks, so its centre is a mean and needn't be a level. Weight in a distant band can pull a mark far out, and the centre too.", "Densities of states are of both spins, and are converged to about 5%, except beside narrow peaks and in dips. Those at the Fermi level are averaged over about 0.1 eV, so beside a steep edge they take in its tail.", "The rest of the states lies in shells that aren't named, such as most elements' outer s, or in no orbital, as between the atoms. Most metals' empty p shells aren't projected on, so their neighbours' counts and shares take in part of that weight.", "The d shell of La is wide enough to take in part of the neighbours' states, so its weight in the filled states and at the Fermi level can be too high.", "The f shell of La is empty in the free atom, so its count is mixed in from other states, and its weight in the filled states and at the Fermi level depends much on the projection.", "These states are calculated without spin–orbit coupling, which would split Sn 5p."], "structure": {"cell": {"a": 7.463, "c": 3.976}, "sites": [["La", "1a", 0, 0, 0], ["Rh", "3j", 0.5205, 0.4795, 0], ["Rh", "3k", 0.2106, 0.7894, 0.5], ["Sn", "3k", 0.8028, 0.1972, 0.5], ["Si", "1c", "1/3", "2/3", 0]], "relaxed_in": "r²SCAN", "starting_structure": "a guess, made by putting other elements into another crystal's structure, and relaxing or resizing it with learned potentials"}, "values": {"filled_shells": {"La 5d": {"electrons_per_atom": 2.2, "centre_eV": -2.66, "lower_mark_eV": -6.9, "upper_mark_eV": -0.6}, "La 4f": {"electrons_per_atom": 0.2, "centre_eV": -1.66, "lower_mark_eV": -4.5, "upper_mark_eV": -0.4}, "Rh 4d": {"electrons_per_atom": 8.4, "centre_eV": -2.4, "lower_mark_eV": -4.6, "upper_mark_eV": -0.8}, "Sn 5s": {"electrons_per_atom": 1.3, "centre_eV": -8.0, "lower_mark_eV": -10.0, "upper_mark_eV": -3.6}, "Sn 5p": {"electrons_per_atom": 2.6, "centre_eV": -3.44, "lower_mark_eV": -6.4, "upper_mark_eV": -1.0}, "Si 3p": {"electrons_per_atom": 2.6, "centre_eV": -4.39, "lower_mark_eV": -5.6, "upper_mark_eV": -1.6}}, "states_at_the_fermi_level_per_eV_per_atom": 0.47, "mean_states_per_eV_per_atom_in_ranges_from_the_fermi_level": {"−1.5 to 0 eV": 1.1, "−0.3 to 0 eV": 0.5, "0 to 0.3 eV": 0.32, "0 to 1.5 eV": 0.42}, "shares_at_the_fermi_level_percent": {"Rh 4d": 72, "Sn 5p": 10, "La 5d": 7, "Si 3p": 2, "Sn 5s": 1, "La 4f": 1, "the rest": 6}, "states_at_the_fermi_level_per_eV_per_atom_of_its_element": {"La 5d": 0.37, "La 4f": 0.053, "Rh 4d": 0.62, "Sn 5s": 0.024, "Sn 5p": 0.17, "Si 3p": 0.12}}, "ground_state": {"method": "r²SCAN", "program": "our DFT code", "energy_above_hull_meV_per_atom": 0, "magnetic_order": "none"}, "notes_on_the_results": {"notes": ["Within 1.5 eV of the Fermi level the density of states, per eV and atom and averaged over about 0.1 eV, is highest (2.00) at −1.25 eV. It stays above half of that from −2.83 to −0.78 eV, which reaches beyond those 1.5 eV. Within 1.5 eV of the Fermi level it is lowest (0.27) at +0.45 eV."]}, "run_times": {"this_property": ["Our DFT code, r²SCAN single point with density of states (11 atoms, 324 k-points, 1,700-point k-mesh for the density of states): 30 s on 16 vCPUs (AMD EPYC)."]}}